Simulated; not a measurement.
{"material": "P-31m Ta₂N(10-10) on P4₂/nmc Zn₃P₂(001)", "family": "metals on semiconductors and insulators", "design": {"substrate": "Zn3P2", "film": "Ta2N", "fit": 1}, "method": "One abrupt interface between two stoichiometric slabs in vacuum, at 0 K, with the film strained to the substrate. Indices are on the axes of each space group's standard setting. Each crystal was relaxed beforehand in r²SCAN+rVV10 in VASP. The learned potential PET-MAD ranked its faces and endings, and with D3 chose the arrangement, and but for magnetic metals and some other magnets set the film's thinning and inner displacements and each slab's far face, which DFT holds as they are. r²SCAN+rVV10 in our DFT code (PAW, 480 eV, dipole correction) relaxed up to 6 Å on each side of the interface, and the same atoms of each slab alone, for up to three pairs of endings. The values are those of the pair with the highest work of separation less the cost of its two cuts, which is the potential's less what the bare slabs gain in DFT. Band edges are those of the unstrained bulk crystals in HSE06, plus any spin–orbit shift from r²SCAN in VASP, lined up by the atoms' potentials in each slab's middle, and followed to the interface along any field there.", "check_against_measurements": {"summary": "The barriers were compared with published measurements on 249 pairs, whatever face was measured and with a pair's two barriers related by its measured gap, and were 0.45 eV off for electrons and 0.53 for holes (root mean square), with the largest misses on wide gaps. Their differences between two substrates under one metal beat predicting none, though for electrons only narrowly without the gaps of over 5 eV, but those between two metals on one substrate didn't: they were 0.44 eV off against 0.38, though 70% of those measured at 0.2 eV or more had the right sign. The works were compared with those of 62 pairs, mostly from liquid drops on ceramics or glass and then raised by 28% (the median by which the solid metals' calculated surface energies exceed their liquids' measured surface tensions), and were 0.76 J/m² too high on average, most of all on nitrides, SiC and diamond, and their differences were worse than predicting none (1.04 against 0.54 J/m²). The dipole is unchecked. Where two metals' barriers were calculated to differ by 0.65 eV or more, the measured difference was typically a third of that, so a ranking of metals is the calculation's, and may not hold in real contacts. The 25 electron barriers that were calculated at 0.6 eV or less, with 1.5 eV or more for holes, were 0.5 eV too low on average. About a fifth of the library was added after this comparison: most of its magnets, ordered alloys and semimetals, every crystal of over 24 atoms, and those with Pr, Nd or a noble gas. Eleven electron barriers with those metals, seven of them Cr's, were then 0.77 eV off, or 0.43 without Cr on BN, which was 2.2 eV too low. Three more were stopped unfinished.", "properties": {"electron barrier": {"bar": "missed, with an error in a change of substrate of 0.63 eV, against a bar of 0.40 and 1.31 for predicting no change", "least_change_taken_as_resolved": "0.65 eV"}, "hole barrier": {"bar": "missed, with an error in a change of substrate of 0.80 eV, against a bar of 0.40 and 1.71 for predicting no change", "least_change_taken_as_resolved": "0.8 eV"}}, "failed": {"a barrier's change between two metals on one substrate": "an error of 0.44 eV, against a bar of 0.40 and 0.38 for predicting no change", "work of separation": "an error in a change of 1.04 J/m², against a bar of 0.45 and 0.54 for predicting no change"}}, "known_limit": "Against measurements of liquid metals on crystals with a gap, this method's works of separation did worse than predicting no change. They are those of ideal, clean faces, and can be many times the measured ones, above all on diamond, SiC and nitrides.", "warnings": ["Only those faces of Zn₃P₂ that have small cells were tried, so it may have one of lower energy.", "Nothing tests how far the two crystals would react in time, or whether this interface could be grown. Other faces, endings or oxygen contents can give very different values."], "caution": "Some of these results are doubtful; see the notes after them.", "substrate": {"formula": "Zn3P2", "space_group": "P4_2/nmc", "lattice_lengths_A": [7.996, 7.996, 11.306], "face": "(001)", "cells_in_the_ending": 1, "outer_planes_before_relaxing": "P₂, Zn₂ at 1.2 Å, Zn₄ at 1.6 Å, P₄ at 2.9 Å (the cut goes through a plane of P₄, and leaves it partly filled, with P₂)", "on_the_relaxed_bare_face": "each element's outermost atom lies at a depth of 0.0 Å for P and 0.5 Å for Zn", "hse06_gap_eV": 1.17, "r2scan_rvv10_gap_without_spin_orbit_coupling_eV": 0.67, "spin_orbit_coupling_included": true, "bare_ionisation_energy_eV": 4.8, "bare_electron_affinity_eV": 3.62}, "film": {"formula": "Ta2N", "space_group": "P-31m", "lattice_lengths_A": [5.279, 5.279, 4.923], "face": "(10-10)", "cells_in_the_ending": 1, "outer_planes_before_relaxing": "Ta₂N, Ta₂N at 1.5 Å", "on_the_relaxed_bare_face": "each element's outermost atom lies at a depth of 0.0 Å for N and 0.2 Å for Ta", "note": "The lattice lengths are the unstrained crystal's, and the bare levels the strained film's.", "bare_work_function_eV": 4.25}, "fit": "5 cells of Ta₂N(10-10) on 2 of Zn₃P₂(001), with [2-423] along [110], in 127.9 Å² and 295 atoms; the film is strained by +2.7% and −4.2% in the plane and +0.6% along its normal", "values": {"electron_barrier_eV": 0.79, "hole_barrier_eV": 0.38, "work_of_separation_J_per_m2": 2.23, "shortest_distance_across_A": 2.45, "interface_dipole_eV": -0.17}, "standard_errors": {}, "definitions": {"electron_barrier_eV": "The substrate's conduction edge less the Fermi level.", "hole_barrier_eV": "The Fermi level less the substrate's valence edge.", "work_of_separation_J_per_m2": "The energy to part the interface into two relaxed slabs, with the film still strained.", "shortest_distance_across_A": "The shortest distance between an atom of the substrate and one of the film.", "interface_dipole_eV": "How far joining raises the film's levels against the substrate's, from where a common vacuum level puts them."}, "search": ["the learned potential PET-MAD, with D3's dispersion, relaxed 32 placings of 2 pairs of endings, and has a work of separation of 2.32 J/m² for this one", "Zn₃P₂ ends, before relaxing and in one cell of its face, in P₂, Zn₂ at 1.2 Å, Zn₄ at 1.6 Å, P₄ at 2.9 Å (the cut goes through a plane of P₄, and leaves it partly filled, with P₂)", "Ta₂N ends, before relaxing and in one cell of its face, in Ta₂N, Ta₂N at 1.5 Å"], "other_endings": ["in the same DFT with Zn₃P₂ ending in Zn₂, P₂ at 1.2 Å, Zn₄ at 2.7 Å (the cut goes through a plane of P₄, and leaves it partly filled, with P₂), which ranks 0.25 J/m² behind: electron barrier 0.99 eV, hole barrier 0.18 eV, dipole +1.18 eV and work of separation 2.01 J/m², with a bare ionisation energy of 3.24 eV for Zn₃P₂ and N–Zn nearest across (its joined cell's furthest atom, of Zn, moved 3.28 Å; less sure, for charge in r²SCAN's own bands, a rearranged joined cell and the start of a reaction or of mixing)"], "bonding": "shortest distance across 2.45 Å (Ta–P, the film's atom first); contacts within 1.17 times their covalent radii and 0.7 Å of both atoms' shortest: Ta–P 9.4 per nm² at 2.45–3.01 Å, Ta–Zn 14.1 per nm² at 2.79–3.42 Å", "structure": {"cell_A": [[7.996, 7.996, 0.0], [-7.996, 7.996, 0.0], [0.0, 0.0, 50.4]], "symbols": "P P Zn Zn Zn Zn Zn Zn P P P P Zn Zn Zn Zn Zn Zn P P P P Zn Zn Zn Zn Zn Zn P P P P Zn Zn Zn Zn Zn Zn P P P P Zn Zn Zn Zn Zn Zn P P P P Zn Zn Zn Zn Zn Zn P P P P Zn Zn Zn Zn Zn Zn P P P P Zn Zn Zn Zn Zn Zn P P P P Zn Zn Zn Zn Zn Zn P P P P Zn Zn Zn Zn Zn Zn P P P P Zn Zn Zn Zn Zn Zn P P P P Zn Zn Zn Zn Zn Zn P P P P Zn Zn Zn Zn Zn Zn P P P P Zn Zn Zn Zn Zn Zn P P P P Zn Zn Zn Zn Zn Zn P P P P Zn Zn Zn Zn Zn Zn P P Ta Ta N Ta Ta N Ta Ta N Ta Ta N Ta Ta N Ta Ta N Ta Ta N Ta Ta N Ta Ta N Ta Ta N Ta Ta N Ta Ta N Ta Ta N Ta Ta N Ta Ta N Ta Ta N Ta Ta N Ta Ta N Ta Ta N Ta Ta N Ta Ta N Ta Ta N Ta Ta N Ta Ta N Ta Ta N Ta Ta N Ta Ta N Ta Ta N Ta Ta N Ta Ta N Ta Ta N Ta Ta N Ta Ta N Ta Ta N Ta Ta N Ta Ta N Ta Ta N Ta Ta N Ta Ta N Ta Ta N Ta Ta N Ta Ta N Ta Ta N Ta Ta N Ta Ta N", "substrate_atoms": 160, "positions_from_the_learned_potential_A": [[-0.0, 0.0, 7.15], [-0.0, 4.0, 7.29], [-0.02, 6.02, 8.28], [-0.03, 1.98, 8.28], [-6.38, 8.0, 8.93], [-1.63, 8.0, 8.94], [-1.58, 12.0, 9.14], [1.56, 4.0, 9.13], [-2.02, 9.95, 10.19], [-5.98, 9.95, 10.18], [2.01, 6.05, 10.18], [5.98, 6.04, 10.19], [3.99, 5.74, 11.4], [-4.0, 10.25, 11.41], [0.0, 2.23, 11.48], [0.0, 5.76, 11.48], [-1.97, 7.99, 11.85], [-6.02, 7.99, 11.85], [-4.0, 8.0, 12.95], [4.0, 4.0, 12.97], [0.0, 0.0, 13.04], [0.0, 4.0, 13.06], [-2.02, 11.99, 14.18], [2.02, 4.0, 14.18], [-4.0, 9.74, 14.52], [4.0, 6.26, 14.52], [-0.0, 6.26, 14.62], [0.0, 1.74, 14.62], [-2.03, 10.03, 15.83], [2.03, 2.03, 15.83], [2.03, 5.97, 15.83], [5.97, 5.97, 15.83], [-1.74, 8.0, 17.04], [-6.26, 8.0, 17.04], [1.74, 4.0, 17.14], [-1.74, 11.99, 17.14], [4.0, 5.97, 17.49], [-4.0, 10.02, 17.49], [-4.0, 8.0, 18.6], [0.0, 0.0, 18.62], [4.0, 4.0, 18.7], [0.0, 4.0, 18.71], [0.0, 6.02, 19.83], [-0.0, 1.97, 19.83], [-5.74, 8.0, 20.18], [-2.26, 8.0, 20.18], [-2.26, 11.99, 20.28], [2.26, 4.0, 20.28], [-1.97, 9.96, 21.48], [1.97, 1.97, 21.48], [1.97, 6.03, 21.48], [6.03, 6.03, 21.48], [4.0, 5.74, 22.69], [-4.0, 10.26, 22.69], [-0.0, 2.26, 22.79], [0.0, 5.74, 22.79], [-1.97, 8.0, 23.14], [-6.02, 8.0, 23.14], [-4.0, 8.0, 24.26], [3.97, 4.02, 24.35], [0.01, 15.86, 24.31], [-0.01, 4.03, 24.32], [-2.0, 12.12, 25.54], [1.94, 4.26, 25.57], [-4.06, 9.88, 25.66], [4.01, 6.32, 25.89], [-0.08, 6.9, 26.27], [0.04, 1.86, 25.53], [-1.99, 9.77, 27.08], [1.89, 2.17, 26.98], [1.94, 6.14, 27.19], [-1.97, 13.83, 27.21], [-0.9, 9.26, 29.18], [-6.77, 8.15, 28.13], [1.29, 4.08, 28.47], [-1.72, 11.77, 28.42], [4.01, 6.13, 28.57], [-4.11, 9.65, 28.26], [-5.17, 8.21, 29.89], [3.61, 3.92, 29.22], [-0.0, 8.0, 7.15], [-0.0, 12.0, 7.29], [-0.02, 14.02, 8.28], [-0.03, 9.97, 8.28], [1.62, 8.0, 8.93], [6.36, 8.0, 8.94], [-1.58, 4.0, 9.14], [1.56, 11.99, 9.13], [5.98, 9.95, 10.19], [2.01, 9.95, 10.18], [-5.98, 6.05, 10.18], [-2.02, 6.04, 10.19], [-4.0, 5.74, 11.4], [3.99, 10.25, 11.41], [0.0, 10.22, 11.48], [0.0, 13.76, 11.48], [6.02, 7.99, 11.85], [1.98, 7.99, 11.85], [4.0, 8.0, 12.95], [4.0, 11.99, 12.97], [0.0, 8.0, 13.04], [0.0, 11.99, 13.06], [-2.02, 4.0, 14.18], [2.02, 11.99, 14.18], [4.0, 9.74, 14.52], [-4.0, 6.26, 14.52], [0.0, 14.25, 14.62], [-0.0, 9.73, 14.62], [-2.03, 2.03, 15.83], [2.03, 10.03, 15.83], [2.03, 13.96, 15.83], [-2.03, 5.97, 15.83], [6.26, 8.0, 17.04], [1.74, 8.0, 17.04], [1.74, 11.99, 17.14], [-1.74, 4.0, 17.14], [-4.0, 5.97, 17.49], [4.0, 10.02, 17.49], [4.0, 8.0, 18.6], [0.0, 8.0, 18.62], [4.0, 11.99, 18.7], [0.0, 11.99, 18.71], [-0.0, 14.02, 19.83], [0.0, 9.97, 19.83], [2.26, 8.0, 20.18], [5.74, 8.0, 20.18], [-2.26, 4.0, 20.28], [2.26, 11.99, 20.28], [6.03, 9.96, 21.48], [1.97, 9.96, 21.48], [-6.03, 6.03, 21.48], [-1.97, 6.03, 21.48], [-4.0, 5.74, 22.69], [4.0, 10.26, 22.69], [0.0, 10.25, 22.79], [-0.0, 13.73, 22.79], [6.02, 8.0, 23.14], [1.97, 8.0, 23.14], [4.0, 8.0, 24.26], [3.93, 11.99, 24.3], [0.01, 8.03, 24.28], [-0.01, 11.99, 24.36], [-2.04, 4.27, 25.4], [1.96, 12.21, 25.62], [4.12, 9.87, 25.69], [-4.08, 6.39, 25.93], [0.02, 14.63, 26.29], [0.06, 9.92, 25.75], [-1.83, 1.93, 26.98], [2.08, 10.26, 27.16], [2.04, 13.88, 27.38], [-1.99, 5.95, 27.08], [6.78, 8.16, 28.51], [1.58, 8.25, 28.36], [1.05, 11.1, 29.19], [-1.14, 3.92, 28.12], [-3.83, 6.16, 28.58], [4.24, 10.54, 28.29], [4.45, 8.28, 29.27], [-2.71, 4.07, 29.91], [2.18, 5.02, 43.09], [1.14, 8.83, 43.09], [1.66, 6.92, 43.25], [0.2, 6.51, 41.68], [3.14, 7.33, 41.68], [3.27, 3.73, 41.75], [0.98, 8.95, 40.17], [2.36, 4.9, 40.16], [1.67, 6.92, 40.14], [3.16, 7.31, 38.62], [0.18, 6.54, 38.62], [0.87, 4.53, 38.65], [1.01, 8.92, 37.09], [2.33, 4.92, 37.09], [4.07, 6.13, 37.09], [0.18, 6.53, 35.57], [3.17, 7.32, 35.57], [2.48, 9.33, 35.54], [2.37, 4.89, 34.03], [0.99, 8.93, 34.06], [1.68, 6.91, 34.05], [0.21, 6.49, 32.51], [3.15, 7.32, 32.54], [4.84, 8.57, 32.43], [1.09, 8.82, 31.06], [2.29, 4.98, 31.02], [1.71, 6.91, 31.05], [-7.42, 8.22, 43.09], [-0.45, 4.03, 43.09], [0.07, 2.13, 43.25], [-1.4, 1.71, 41.68], [1.54, 2.54, 41.68], [-6.33, 6.92, 41.75], [-0.62, 4.15, 40.17], [-7.24, 8.1, 40.16], [0.07, 2.13, 40.14], [1.56, 2.51, 38.62], [-1.42, 1.74, 38.62], [7.27, 7.72, 38.65], [-0.59, 4.12, 37.09], [-7.27, 8.12, 37.09], [-5.53, 9.32, 37.09], [-1.42, 1.74, 35.57], [1.56, 2.51, 35.57], [0.87, 4.52, 35.54], [-7.23, 8.12, 34.02], [-0.63, 4.13, 34.02], [0.07, 2.13, 34.04], [-1.4, 1.7, 32.53], [1.54, 2.55, 32.53], [3.3, 3.68, 32.42], [-0.45, 4.03, 30.96], [-7.43, 8.22, 30.98], [0.06, 2.13, 31.01], [-1.02, 11.41, 43.09], [5.94, 7.23, 43.09], [-1.53, 13.32, 43.25], [-3.0, 12.91, 41.68], [-0.06, 13.73, 41.68], [0.07, 10.12, 41.75], [5.77, 7.35, 40.17], [-0.84, 11.3, 40.16], [-1.53, 13.32, 40.14], [-0.04, 13.7, 38.62], [-3.02, 12.94, 38.62], [-2.33, 10.92, 38.65], [5.81, 7.32, 37.09], [-0.87, 11.32, 37.09], [0.87, 12.52, 37.09], [-3.03, 12.93, 35.58], [-0.04, 13.71, 35.57], [7.27, 7.73, 35.54], [-0.85, 11.31, 34.06], [5.76, 7.36, 34.05], [-1.53, 13.33, 34.05], [-3.02, 12.92, 32.56], [-0.07, 13.75, 32.51], [-6.36, 6.95, 32.42], [5.83, 7.26, 31.04], [-0.96, 11.43, 31.07], [-1.58, 13.33, 31.07], [-2.62, 6.62, 43.09], [-3.65, 10.43, 43.09], [-3.13, 8.52, 43.25], [-4.6, 8.11, 41.68], [-1.66, 8.93, 41.68], [-1.53, 5.33, 41.75], [-3.82, 10.55, 40.17], [-2.44, 6.5, 40.16], [-3.13, 8.52, 40.14], [-1.64, 8.91, 38.62], [-4.62, 8.14, 38.62], [-3.93, 6.12, 38.65], [-3.78, 10.52, 37.09], [-2.47, 6.52, 37.09], [-0.73, 7.73, 37.09], [-4.63, 8.13, 35.56], [-1.65, 8.9, 35.58], [-2.34, 10.91, 35.54], [-2.43, 6.48, 34.0], [-3.81, 10.5, 34.0], [-3.12, 8.49, 34.03], [-4.58, 8.09, 32.44], [-1.57, 8.87, 32.55], [0.08, 10.12, 32.48], [-3.6, 10.38, 31.01], [-2.54, 6.52, 31.01], [-2.89, 8.47, 31.07], [3.78, 9.82, 43.09], [-5.25, 5.63, 43.09], [3.26, 11.72, 43.25], [1.8, 11.31, 41.68], [-3.26, 4.14, 41.68], [4.87, 8.52, 41.75], [-5.42, 5.75, 40.17], [3.96, 9.7, 40.16], [3.27, 11.72, 40.14], [-3.24, 4.11, 38.62], [1.78, 11.34, 38.62], [2.47, 9.32, 38.65], [-5.38, 5.72, 37.09], [3.93, 9.72, 37.09], [-2.33, 2.93, 37.09], [1.79, 11.35, 35.58], [-3.23, 4.12, 35.56], [-3.93, 6.12, 35.53], [3.94, 9.75, 34.0], [-5.43, 5.77, 33.99], [3.25, 11.76, 34.03], [1.71, 11.38, 32.54], [-3.28, 4.15, 32.45], [-1.49, 5.29, 32.44], [-5.32, 5.74, 30.94], [3.75, 9.87, 31.03], [3.01, 11.78, 31.04]], "relaxed_positions_A": [[-0.0, 0.0, 7.15], [-0.0, 4.0, 7.29], [-0.02, 6.02, 8.28], [-0.03, 1.98, 8.28], [-6.38, 8.0, 8.93], [-1.63, 8.0, 8.94], [-1.58, 12.0, 9.14], [1.56, 4.0, 9.13], [-2.02, 9.95, 10.19], [-5.98, 9.95, 10.18], [2.01, 6.05, 10.18], [5.98, 6.04, 10.19], [3.99, 5.74, 11.4], [-4.0, 10.25, 11.41], [0.0, 2.23, 11.48], [0.0, 5.76, 11.48], [-1.97, 7.99, 11.85], [-6.02, 7.99, 11.85], [-4.0, 8.0, 12.95], [4.0, 4.0, 12.97], [0.0, 0.0, 13.04], [0.0, 4.0, 13.06], [-2.02, 11.99, 14.18], [2.02, 4.0, 14.18], [-4.0, 9.74, 14.52], [4.0, 6.26, 14.52], [0.0, 6.26, 14.62], [0.0, 1.74, 14.62], [-2.03, 10.03, 15.83], [2.03, 2.03, 15.83], [2.03, 5.97, 15.83], [5.97, 5.97, 15.83], [-1.74, 8.0, 17.04], [-6.26, 8.0, 17.04], [1.74, 4.0, 17.14], [-1.74, 11.99, 17.14], [4.0, 5.97, 17.49], [-4.0, 10.02, 17.49], [-4.0, 8.0, 18.6], [0.0, 0.0, 18.62], [4.0, 4.0, 18.7], [0.0, 4.0, 18.71], [0.0, 6.02, 19.83], [0.0, 1.97, 19.83], [-5.74, 8.0, 20.18], [-2.26, 8.0, 20.18], [-2.26, 11.99, 20.28], [2.26, 4.0, 20.28], [-1.97, 9.96, 21.48], [1.97, 1.97, 21.48], [1.97, 6.03, 21.48], [6.03, 6.03, 21.48], [4.0, 5.74, 22.69], [-4.0, 10.26, 22.69], [0.0, 2.26, 22.79], [0.0, 5.74, 22.79], [-1.97, 8.0, 23.14], [-6.02, 8.0, 23.14], [-4.0, 8.0, 24.26], [3.96, 4.01, 24.33], [0.01, 15.86, 24.32], [-0.05, 4.04, 24.32], [-2.04, 12.06, 25.58], [1.93, 4.25, 25.52], [-4.08, 9.87, 25.67], [4.01, 6.28, 25.85], [-0.1, 6.91, 26.29], [0.04, 1.87, 25.52], [-1.98, 9.77, 27.11], [1.88, 2.17, 26.99], [1.93, 6.11, 27.17], [-1.97, 13.85, 27.21], [-0.92, 9.31, 29.22], [-6.81, 8.16, 28.11], [1.34, 4.05, 28.53], [-1.77, 11.8, 28.47], [3.97, 6.13, 28.5], [-4.13, 9.65, 28.3], [-5.22, 8.15, 29.89], [3.7, 3.94, 29.29], [-0.0, 8.0, 7.15], [-0.0, 12.0, 7.29], [-0.02, 14.02, 8.28], [-0.03, 9.97, 8.28], [1.62, 8.0, 8.93], [6.36, 8.0, 8.94], [-1.58, 4.0, 9.14], [1.56, 11.99, 9.13], [5.98, 9.95, 10.19], [2.01, 9.95, 10.18], [-5.98, 6.05, 10.18], [-2.02, 6.04, 10.19], [-4.0, 5.74, 11.4], [3.99, 10.25, 11.41], [0.0, 10.22, 11.48], [0.0, 13.76, 11.48], [6.02, 7.99, 11.85], [1.98, 7.99, 11.85], [4.0, 8.0, 12.95], [4.0, 11.99, 12.97], [0.0, 8.0, 13.04], [0.0, 11.99, 13.06], [-2.02, 4.0, 14.18], [2.02, 11.99, 14.18], [4.0, 9.74, 14.52], [-4.0, 6.26, 14.52], [0.0, 14.25, 14.62], [0.0, 9.73, 14.62], [-2.03, 2.03, 15.83], [2.03, 10.03, 15.83], [2.03, 13.96, 15.83], [-2.03, 5.97, 15.83], [6.26, 8.0, 17.04], [1.74, 8.0, 17.04], [1.74, 11.99, 17.14], [-1.74, 4.0, 17.14], [-4.0, 5.97, 17.49], [4.0, 10.02, 17.49], [4.0, 8.0, 18.6], [0.0, 8.0, 18.62], [4.0, 11.99, 18.7], [0.0, 11.99, 18.71], [0.0, 14.02, 19.83], [0.0, 9.97, 19.83], [2.26, 8.0, 20.18], [5.74, 8.0, 20.18], [-2.26, 4.0, 20.28], [2.26, 11.99, 20.28], [6.03, 9.96, 21.48], [1.97, 9.96, 21.48], [-6.03, 6.03, 21.48], [-1.97, 6.03, 21.48], [-4.0, 5.74, 22.69], [4.0, 10.26, 22.69], [0.0, 10.25, 22.79], [0.0, 13.73, 22.79], [6.02, 8.0, 23.14], [1.97, 8.0, 23.14], [4.0, 8.0, 24.26], [3.9, 12.0, 24.3], [0.01, 8.04, 24.3], [-0.04, 12.0, 24.37], [-2.07, 4.33, 25.39], [1.94, 12.21, 25.63], [4.14, 9.86, 25.69], [-4.06, 6.37, 25.94], [0.02, 14.46, 26.18], [0.05, 9.93, 25.76], [-1.81, 1.91, 26.97], [2.1, 10.3, 27.18], [2.04, 13.92, 27.39], [-1.99, 5.96, 27.16], [6.72, 8.19, 28.57], [1.66, 8.23, 28.4], [1.14, 11.05, 29.26], [-1.11, 3.88, 28.11], [-3.88, 6.12, 28.63], [4.26, 10.5, 28.31], [4.34, 8.24, 29.34], [-2.65, 4.03, 29.95], [2.18, 5.01, 43.14], [1.15, 8.82, 43.15], [1.67, 6.92, 43.3], [0.2, 6.5, 41.74], [3.14, 7.33, 41.74], [3.27, 3.72, 41.81], [0.98, 8.94, 40.22], [2.36, 4.9, 40.22], [1.67, 6.92, 40.19], [3.16, 7.3, 38.67], [0.18, 6.53, 38.67], [0.87, 4.52, 38.7], [1.02, 8.92, 37.15], [2.33, 4.92, 37.15], [4.07, 6.12, 37.14], [0.18, 6.52, 35.61], [3.17, 7.31, 35.61], [2.48, 9.32, 35.59], [2.38, 4.89, 34.07], [1.0, 8.92, 34.08], [1.69, 6.91, 34.1], [0.22, 6.5, 32.54], [3.16, 7.3, 32.56], [4.85, 8.55, 32.48], [1.11, 8.8, 31.08], [2.28, 4.94, 31.06], [1.71, 6.88, 31.1], [-7.41, 8.21, 43.14], [-0.45, 4.02, 43.15], [0.07, 2.12, 43.3], [-1.4, 1.7, 41.74], [1.54, 2.53, 41.74], [-6.33, 6.92, 41.81], [-0.62, 4.14, 40.22], [-7.24, 8.09, 40.22], [0.07, 2.12, 40.19], [1.56, 2.5, 38.67], [-1.42, 1.74, 38.67], [7.27, 7.72, 38.7], [-0.58, 4.12, 37.15], [-7.27, 8.12, 37.15], [-5.53, 9.32, 37.14], [-1.42, 1.73, 35.61], [1.56, 2.51, 35.61], [0.87, 4.51, 35.58], [-7.24, 8.11, 34.04], [-0.61, 4.12, 34.04], [0.07, 2.12, 34.1], [-1.41, 1.73, 32.55], [1.55, 2.51, 32.55], [3.3, 3.68, 32.47], [-0.41, 4.03, 30.98], [-7.44, 8.2, 30.99], [0.08, 2.12, 31.09], [-1.02, 11.41, 43.14], [5.94, 7.22, 43.15], [-1.53, 13.31, 43.3], [-3.0, 12.9, 41.74], [-0.06, 13.72, 41.74], [0.07, 10.12, 41.81], [5.78, 7.34, 40.22], [-0.84, 11.29, 40.22], [-1.53, 13.31, 40.19], [-0.04, 13.7, 38.67], [-3.02, 12.93, 38.67], [-2.33, 10.92, 38.7], [5.81, 7.32, 37.15], [-0.87, 11.31, 37.15], [0.87, 12.52, 37.14], [-3.02, 12.92, 35.61], [-0.03, 13.71, 35.61], [7.27, 7.72, 35.58], [-0.85, 11.31, 34.08], [5.77, 7.35, 34.08], [-1.54, 13.32, 34.11], [-3.01, 12.93, 32.57], [-0.07, 13.73, 32.55], [-6.37, 6.94, 32.46], [5.86, 7.28, 31.08], [-0.97, 11.42, 31.11], [-1.57, 13.34, 31.11], [-2.62, 6.61, 43.14], [-3.65, 10.42, 43.15], [-3.13, 8.52, 43.3], [-4.6, 8.1, 41.74], [-1.66, 8.93, 41.74], [-1.53, 5.32, 41.81], [-3.82, 10.54, 40.22], [-2.44, 6.49, 40.22], [-3.13, 8.52, 40.19], [-1.64, 8.9, 38.67], [-4.62, 8.13, 38.67], [-3.93, 6.12, 38.7], [-3.78, 10.51, 37.15], [-2.47, 6.52, 37.15], [-0.73, 7.72, 37.14], [-4.63, 8.12, 35.59], [-1.63, 8.9, 35.61], [-2.33, 10.91, 35.59], [-2.42, 6.49, 34.05], [-3.8, 10.5, 34.05], [-3.11, 8.49, 34.1], [-4.58, 8.1, 32.5], [-1.58, 8.86, 32.55], [0.08, 10.11, 32.49], [-3.59, 10.39, 31.08], [-2.58, 6.49, 31.08], [-2.94, 8.45, 31.12], [3.78, 9.81, 43.14], [-5.25, 5.62, 43.15], [3.27, 11.72, 43.3], [1.8, 11.3, 41.74], [-3.25, 4.13, 41.74], [4.87, 8.52, 41.81], [-5.42, 5.74, 40.22], [3.96, 9.69, 40.22], [3.27, 11.72, 40.19], [-3.24, 4.1, 38.67], [1.78, 11.33, 38.67], [2.47, 9.32, 38.7], [-5.38, 5.72, 37.15], [3.93, 9.71, 37.15], [-2.33, 2.92, 37.14], [1.77, 11.33, 35.61], [-3.23, 4.11, 35.59], [-3.93, 6.12, 35.58], [3.94, 9.73, 34.06], [-5.44, 5.75, 34.06], [3.25, 11.74, 34.1], [1.73, 11.37, 32.55], [-3.27, 4.13, 32.51], [-1.47, 5.29, 32.46], [-5.29, 5.75, 31.04], [3.76, 9.86, 31.1], [3.08, 11.78, 31.11]], "largest_force_eV_per_A": 0.077}, "notes_on_the_results": {"warnings": ["Zn₃P₂'s bare levels, and so the dipole, are those of its partly filled plane, and may be far from a real surface's. So may the line-up, where the crystals hardly bond.", "The joined cell has rearranged, moving an atom of Zn in Zn₃P₂ by 1.8 Å, and another search could end elsewhere.", "The crystals have begun to react or mix, and the values include that. These atoms have lost at least half of their shortest bonds to their own crystal, and are bonded to the other: 2 Zn of Zn₃P₂ (from P to Ta).", "Alone, the slab of Zn₃P₂ has rearranged, moving an atom of Zn by 1.2 Å. Its bare levels are that slab's, and the work is measured against it."]}, "run_times": ["structure search with the learned potential PET-MAD and D3 (295 atoms): 1,478 s on 16 vCPUs (AMD EPYC).", "r²SCAN+rVV10 potentials and edges of a bulk crystal in our DFT code (40 atoms): 21 s on 16 vCPUs (AMD EPYC).", "HSE06 band edges of a bulk crystal in our DFT code (40 atoms): 12 s on 60 vCPUs (AMD EPYC).", "r²SCAN+rVV10 relaxation of a slab in our DFT code, 5 runs (135 to 295 atoms): 128 to 2,295 s each on 16 vCPUs (AMD EPYC, Intel Xeon).", "r²SCAN+rVV10 single point of a slab in our DFT code, 5 runs (135 to 295 atoms): 55 to 2,819 s each on 16 vCPUs (AMD EPYC, Intel Xeon)."]}